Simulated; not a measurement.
{"formula": "La6RhBr10", "space_group": "P-1", "property": "Bader charges", "method": {"name": "r²SCAN+rVV10, with Bader's analysis of the density", "program": "our DFT code", "known_error": "In our tests on over 100 crystals, our DFT code's and VASP's mean charges of an element differed by 0.01 e in the median, and by about 0.3 e at most, in perchlorates, where our DFT code's match a calculation with all the electrons."}, "notes": ["Sites are numbered by element in the order of the structure's list, and are given only where an element's atoms differ by 0.05 e or more.", "A Bader charge is not an oxidation state: in a salt it's usually smaller, and in an alloy it also counts how the atoms share the space.", "Our own script averages the atoms' charges, and gives any maximum of the density on a bond between two like atoms of a non-metal or metalloid to those atoms.", "The remaining notes are on the crystal's structure and ground state.", "r²SCAN+rVV10 can choose the wrong magnetic order, or give one to a crystal that really has none."], "caution": "The crystal's structure or ground state is in some doubt; see the notes after the results.", "values": {"mean_charges_e": {"La": 1.65, "Rh": -2.5, "Br": -0.74}, "charges_of_unlike_sites_e": {"La1": 1.61, "La2": 1.67, "La3": 1.68, "Br1": -0.74, "Br2": -0.74, "Br3": -0.75, "Br4": -0.71, "Br5": -0.77}, "mean_basin_volumes_Å3": {"La": 24.1, "Rh": 36.3, "Br": 40.7}}, "structure": {"cell": {"a": 7.728, "b": 9.489, "c": 9.572, "alpha": 111.23, "beta": 97.37, "gamma": 108.11}, "sites": [["La", "2i", 0.0159, 0.6945, 0.8959], ["La", "2i", 0.1354, 0.049, 0.7475], ["La", "2i", 0.3866, 0.1599, 0.2034], ["Rh", "1a", 0, 0, 0], ["Br", "2i", 0.0987, 0.3746, 0.8321], ["Br", "2i", 0.1811, 0.723, 0.6278], ["Br", "2i", 0.2641, 0.0677, 0.4548], ["Br", "2i", 0.3897, 0.491, 0.2868], ["Br", "2i", 0.4423, 0.8246, 0.0766]], "relaxed_in": "r²SCAN+rVV10", "starting_structure": "a guess, made by putting other elements into another crystal's structure, and relaxing or resizing it with learned potentials"}, "ground_state": {"method": "r²SCAN+rVV10", "program": "our DFT code", "energy_above_hull_meV_per_atom": 38, "magnetic_order": "ferromagnetic", "kind_of_order_is_decided_in_this_method": false}, "notes_on_the_results": {"notes": ["The remaining notes are on the crystal's structure and ground state.", "The magnetic order is undecided, since a rougher run with opposed spins, which are slight within the atomic spheres, ended near or below parallel spins and wasn't followed up.", "In r²SCAN+rVV10, a gap as narrow as this crystal's is often half the real one, or less."]}, "run_times": {"this_property": ["Our DFT code, r²SCAN+rVV10 single point with Bader charges (17 atoms, 80 k-points, spin-polarised): 2.9 min on 16 vCPUs (Intel Xeon)."]}}